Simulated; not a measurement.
{"material": "Pnma CaSnO₃(010) on P4₂/nmc HfO₂(001)", "family": "junctions of semiconductors and insulators", "design": {"substrate": "HfO2 P4_2/nmc", "film": "CaSnO3", "fit": 1}, "method": "One abrupt interface between two stoichiometric slabs in vacuum, at 0 K, with the film strained to the substrate. Indices are on the axes of each space group's standard setting. Each crystal was relaxed beforehand in r²SCAN+rVV10 in VASP. The learned potential PET-MAD ranked its faces and endings, and with D3 chose the arrangement, and but for magnetic metals and some other magnets set the film's thinning and inner displacements and each slab's far face, which DFT holds as they are. r²SCAN+rVV10 in our DFT code (PAW, 480 eV, dipole correction) relaxed up to 6 Å on each side of the interface, and the same atoms of each slab alone, for up to three pairs of endings. The values are those of the pair with the highest work of separation less the cost of its two cuts, which is the potential's less what the bare slabs gain in DFT. Band edges are those of the unstrained bulk crystals in HSE06, plus any spin–orbit shift from r²SCAN in VASP, lined up by the atoms' potentials in each slab's middle, and followed to the interface along any field there.", "check_against_measurements": {"summary": "The valence offsets were compared with published measurements on 103 pairs, whatever face was measured, and the conduction offsets on 40, many of them derived from measured gaps. They were 0.91 and 0.93 eV off (root mean square). Half of the valence offsets were within 0.38 eV, but 19 missed by over 1 eV, and the worst by 3.9 eV. Sorted afterwards, those with a face that is said to be made neutral by a partly filled plane, or with a warning of a field, did no better than predicting no change, and those with a gap of over 6 eV were about 1.2 eV off. The work and the dipole are unchecked. About a fifth of the library was added after this comparison: most of its magnets, ordered alloys and semimetals, every crystal of over 24 atoms, and those with Pr, Nd or a noble gas.", "properties": {"valence offset": {"bar": "missed, with a mean error in a change of 0.92 eV, against a bar of 0.35 and 1.76 for predicting no change", "least_change_taken_as_resolved": "0.95 eV"}, "conduction offset": {"bar": "missed, with a mean error in a change of 0.70 eV, against a bar of 0.35 and 1.42 for predicting no change", "least_change_taken_as_resolved": "0.95 eV"}}}, "warnings": ["Nothing tests how far the two crystals would react in time, or whether this interface could be grown. Other faces, endings or oxygen contents can give very different values."], "caution": "Some of these results are doubtful; see the notes after them.", "substrate": {"formula": "HfO2", "space_group": "P4_2/nmc", "lattice_lengths_A": [3.564, 3.564, 5.152], "face": "(001)", "cells_in_the_ending": 1, "outer_planes_before_relaxing": "O, Hf at 1.0 Å, O at 2.1 Å, O at 2.6 Å", "on_the_relaxed_bare_face": "each element's outermost atom lies at a depth of 0.0 Å for O and 0.9 Å for Hf", "hse06_gap_eV": 6.3, "r2scan_rvv10_gap_without_spin_orbit_coupling_eV": 5.16, "spin_orbit_coupling_included": true, "bare_ionisation_energy_eV": 9.08, "bare_electron_affinity_eV": 2.77}, "film": {"formula": "CaSnO3", "space_group": "Pnma", "lattice_lengths_A": [5.683, 7.885, 5.51], "face": "(010)", "cells_in_the_ending": 1, "outer_planes_before_relaxing": "O₂, Sn₂ at 0.4 Å, O₂ at 0.9 Å, Ca₂O₂ at 2.4 Å", "on_the_relaxed_bare_face": "each element's outermost atom lies at a depth of 0.0 Å for O, 0.4 Å for Sn and 2.2 Å for Ca", "note": "The lattice lengths are the unstrained crystal's, and the bare levels the strained film's.", "hse06_gap_eV": 4.21, "r2scan_rvv10_gap_without_spin_orbit_coupling_eV": 3.25, "spin_orbit_coupling_included": true, "bare_ionisation_energy_eV": 7.55, "bare_electron_affinity_eV": 3.34}, "fit": "2 cells of CaSnO₃(010) on 5 of HfO₂(001), with [10-1] along [120], in 63.5 Å² and 205 atoms; the film is strained by +2.3% and −0.8% in the plane and −0.3% along its normal", "values": {"valence_offset_eV": 0.5, "conduction_offset_eV": -1.59, "work_of_separation_J_per_m2": 1.81, "shortest_distance_across_A": 1.99, "interface_dipole_eV": -1.02, "alignment": "straddling (type I), with the lower conduction edge in CaSnO₃ and the higher valence edge in CaSnO₃"}, "standard_errors": {}, "definitions": {"valence_offset_eV": "The film's valence edge less the substrate's.", "conduction_offset_eV": "The film's conduction edge less the substrate's.", "work_of_separation_J_per_m2": "The energy to part the interface into two relaxed slabs, with the film still strained.", "shortest_distance_across_A": "The shortest distance between an atom of the substrate and one of the film.", "interface_dipole_eV": "How far joining raises the film's levels against the substrate's, from where a common vacuum level puts them."}, "search": ["the learned potential PET-MAD, with D3's dispersion, relaxed 32 placings of 2 pairs of endings, and has a work of separation of 1.70 J/m² for this one", "HfO₂ ends, before relaxing and in one cell of its face, in O, Hf at 1.0 Å, O at 2.1 Å, O at 2.6 Å", "CaSnO₃ ends, before relaxing and in one cell of its face, in O₂, Sn₂ at 0.4 Å, O₂ at 0.9 Å, Ca₂O₂ at 2.4 Å"], "other_endings": ["in the same DFT with CaSnO₃ ending in Ca₂O₂, O₂ at 1.5 Å, Sn₂ at 2.0 Å, O₂ at 2.4 Å, which ranks 0.58 J/m² behind: valence offset +0.74 eV, conduction offset −1.36 eV, dipole −2.16 eV and work of separation 1.22 J/m², with a bare ionisation energy of 6.19 eV for CaSnO₃ and O–Hf nearest across (its joined cell's furthest atom, of O, moved 1.09 Å)"], "bonding": "shortest distance across 1.99 Å (O–Hf, the film's atom first); contacts within 1.17 times their covalent radii and 0.7 Å of both atoms' shortest: O–Hf 4.7 per nm² at 1.99–2.28 Å, Sn–O 6.3 per nm² at 2.00–2.30 Å", "structure": {"cell_A": [[3.564, 7.128, 0.0], [-7.128, 3.564, 0.0], [0.0, 0.0, 50.4]], "symbols": "O Hf O O Hf O O Hf O O Hf O O Hf O O Hf O O Hf O O Hf O O Hf O O Hf O O Hf O O Hf O O Hf O O Hf O O Hf O O Hf O O Hf O O Hf O O Hf O O Hf O O Hf O O Hf O O Hf O O Hf O O Hf O O Hf O O Hf O O Hf O O Hf O O Hf O O Hf O O Hf O O Hf O O Hf O O Hf O Ca Ca O O O O Sn Sn O O Ca Ca O O O O Sn Sn O O Ca Ca O O O O Sn Sn O O Ca Ca O O O O Sn Sn O O Ca Ca O O O O Sn Sn O O Ca Ca O O O O Sn Sn O O Ca Ca O O O O Sn Sn O O Ca Ca O O O O Sn Sn O O Ca Ca O O O O Sn Sn O O Ca Ca O O O O Sn Sn O O", "substrate_atoms": 105, "positions_from_the_learned_potential_A": [[-1.81, 3.57, 6.63], [-1.8, 5.35, 7.57], [-3.59, 5.36, 8.51], [-1.8, 3.57, 9.24], [-3.59, 3.56, 10.21], [-3.57, 5.35, 11.21], [-1.78, 3.56, 11.81], [-1.78, 5.35, 12.82], [-3.56, 5.35, 13.86], [-1.78, 3.56, 14.36], [-3.56, 3.56, 15.4], [-3.56, 5.35, 16.44], [-1.78, 3.56, 16.94], [-1.78, 5.35, 17.97], [-3.55, 5.29, 19.0], [-1.73, 3.51, 19.63], [-3.56, 3.51, 20.56], [-3.48, 5.31, 21.57], [-1.46, 3.77, 22.35], [-2.01, 5.54, 23.29], [-3.78, 5.8, 24.09], [-1.81, 7.14, 6.63], [-1.8, 8.92, 7.57], [-3.59, 8.92, 8.51], [-1.8, 7.14, 9.24], [-3.59, 7.13, 10.21], [-3.57, 8.91, 11.21], [-1.78, 7.13, 11.81], [-1.78, 8.91, 12.82], [-3.56, 8.91, 13.86], [-1.78, 7.13, 14.36], [-3.56, 7.13, 15.4], [-3.56, 8.91, 16.44], [-1.78, 7.13, 16.94], [-1.78, 8.91, 17.97], [-3.56, 8.92, 18.96], [-1.77, 7.12, 19.48], [-3.53, 7.14, 20.54], [-3.68, 8.91, 21.43], [-1.79, 7.27, 22.05], [-1.44, 8.9, 23.57], [-3.34, 8.64, 24.11], [-5.37, 3.57, 6.63], [-5.37, 5.35, 7.57], [-0.02, 1.79, 8.51], [-5.37, 3.57, 9.24], [3.54, 7.13, 10.21], [-0.0, 1.78, 11.21], [-5.34, 3.56, 11.81], [-5.35, 5.35, 12.82], [0.0, 1.78, 13.86], [-5.35, 3.56, 14.36], [0.0, 0.0, 15.4], [0.0, 1.78, 16.44], [-5.35, 3.56, 16.94], [-5.35, 5.35, 17.97], [-0.0, 1.64, 18.94], [-5.33, 3.52, 19.6], [3.52, 7.13, 20.52], [0.13, 1.83, 21.5], [-5.16, 3.4, 22.28], [-5.26, 5.29, 22.98], [0.24, 1.68, 24.17], [1.76, 3.57, 6.63], [1.76, 5.35, 7.57], [-0.02, 5.36, 8.51], [1.76, 3.57, 9.24], [-0.02, 3.56, 10.21], [-0.0, 5.35, 11.21], [-5.34, 7.13, 11.81], [1.78, 5.35, 12.82], [-0.0, 5.35, 13.86], [1.78, 3.56, 14.36], [0.0, 3.56, 15.4], [-0.0, 5.35, 16.44], [1.78, 3.56, 16.94], [1.78, 5.35, 17.97], [-0.01, 5.31, 19.05], [-5.34, 7.1, 19.51], [0.07, 3.75, 20.64], [0.24, 5.51, 21.69], [-5.31, 7.11, 22.1], [2.04, 5.33, 23.06], [-0.95, 6.98, 24.31], [1.76, 7.14, 6.63], [-1.8, 1.79, 7.57], [-0.02, 8.92, 8.51], [1.76, 7.14, 9.24], [-0.02, 7.13, 10.21], [-0.0, 8.91, 11.21], [1.78, 7.13, 11.81], [-1.78, 1.78, 12.82], [-3.56, 1.78, 13.86], [1.78, 7.13, 14.36], [0.0, 7.13, 15.4], [-3.56, 1.78, 16.44], [1.78, 7.13, 16.94], [-1.78, 1.78, 17.97], [-3.57, 1.81, 19.04], [1.73, 7.11, 19.58], [-0.07, 7.2, 20.61], [-3.24, 1.79, 21.65], [2.11, 7.18, 22.34], [-1.46, 1.9, 23.04], [-3.0, 2.12, 24.25], [1.9, 7.23, 43.57], [0.01, 3.98, 43.57], [-6.55, 4.08, 43.77], [-3.29, 3.22, 43.77], [-0.92, 2.37, 42.2], [-5.17, 6.18, 42.2], [-2.9, 2.81, 41.82], [-6.48, 4.64, 41.82], [-4.89, 3.32, 41.41], [2.92, 6.6, 41.41], [-4.05, 5.37, 39.84], [-2.31, 9.03, 39.84], [0.67, 1.67, 39.86], [-2.53, 2.35, 39.86], [2.98, 6.58, 38.32], [-4.87, 3.37, 38.31], [-6.48, 4.62, 37.9], [-2.91, 2.83, 37.9], [-5.24, 6.22, 37.47], [-0.96, 2.29, 37.47], [1.78, 7.44, 35.93], [0.04, 3.76, 35.93], [-6.5, 3.99, 35.93], [-3.3, 3.32, 35.93], [-0.96, 2.29, 34.39], [-5.24, 6.22, 34.39], [-2.91, 2.83, 33.97], [-6.48, 4.61, 33.97], [-4.87, 3.37, 33.55], [2.98, 6.58, 33.54], [-4.04, 5.36, 32.0], [-2.3, 9.04, 32.0], [0.67, 1.67, 32.0], [-2.53, 2.34, 32.0], [2.99, 6.56, 30.45], [-4.85, 3.36, 30.47], [-6.48, 4.6, 30.06], [-2.91, 2.83, 30.03], [-5.26, 6.23, 29.69], [-0.97, 2.29, 29.66], [1.82, 7.42, 28.05], [0.08, 3.61, 28.08], [-6.37, 4.05, 28.12], [-3.35, 3.43, 28.02], [-1.05, 2.18, 26.68], [-5.35, 6.25, 26.59], [-2.88, 2.88, 26.12], [-6.49, 4.59, 26.12], [-4.94, 3.28, 25.39], [2.86, 6.65, 26.06], [-3.45, 5.45, 43.57], [-1.78, 9.33, 43.57], [-1.2, 5.87, 43.77], [2.06, 5.0, 43.77], [-2.71, 7.72, 42.2], [0.18, 7.96, 42.2], [-4.68, 8.16, 41.82], [-1.13, 6.42, 41.82], [0.45, 5.1, 41.41], [-2.43, 4.82, 41.41], [1.29, 7.15, 39.84], [-0.53, 3.69, 39.84], [-1.11, 7.02, 39.86], [-4.31, 7.69, 39.86], [-2.37, 4.8, 38.32], [0.48, 5.15, 38.31], [-1.13, 6.4, 37.9], [-4.7, 8.18, 37.9], [0.11, 8.0, 37.47], [-2.75, 7.64, 37.47], [-3.57, 5.66, 35.93], [-1.74, 9.1, 35.93], [-1.16, 5.77, 35.93], [2.05, 5.1, 35.93], [-2.75, 7.64, 34.39], [0.1, 8.0, 34.39], [-4.7, 8.18, 33.97], [-1.13, 6.4, 33.97], [0.48, 5.15, 33.55], [-2.37, 4.79, 33.54], [1.3, 7.14, 32.0], [-0.52, 3.69, 32.0], [-1.11, 7.02, 32.0], [-4.32, 7.69, 32.0], [-2.37, 4.79, 30.45], [0.49, 5.18, 30.5], [-1.12, 6.38, 30.04], [-4.71, 8.19, 30.04], [0.1, 8.0, 29.63], [-2.75, 7.61, 29.64], [-3.67, 5.7, 28.15], [-1.75, 9.11, 28.14], [-1.08, 5.64, 28.06], [1.99, 5.03, 28.05], [-2.79, 7.44, 26.75], [-0.05, 8.08, 26.78], [-4.51, 8.19, 26.08], [-1.1, 6.45, 26.23], [1.11, 4.94, 24.78], [-1.83, 4.67, 25.38]], "relaxed_positions_A": [[-1.81, 3.57, 6.63], [-1.8, 5.35, 7.57], [-3.59, 5.36, 8.51], [-1.8, 3.57, 9.24], [-3.59, 3.56, 10.21], [-3.57, 5.35, 11.21], [-1.78, 3.56, 11.81], [-1.78, 5.35, 12.82], [-3.56, 5.35, 13.86], [-1.78, 3.56, 14.36], [-3.56, 3.56, 15.4], [-3.56, 5.35, 16.44], [-1.78, 3.56, 16.94], [-1.78, 5.35, 17.97], [-3.55, 5.28, 19.0], [-1.72, 3.51, 19.62], [-3.56, 3.5, 20.55], [-3.49, 5.3, 21.56], [-1.45, 3.78, 22.33], [-2.02, 5.55, 23.28], [-3.79, 5.82, 24.07], [-1.81, 7.14, 6.63], [-1.8, 8.92, 7.57], [-3.59, 8.92, 8.51], [-1.8, 7.14, 9.24], [-3.59, 7.13, 10.21], [-3.57, 8.91, 11.21], [-1.78, 7.13, 11.81], [-1.78, 8.91, 12.82], [-3.56, 8.91, 13.86], [-1.78, 7.13, 14.36], [-3.56, 7.13, 15.4], [-3.56, 8.91, 16.44], [-1.78, 7.13, 16.94], [-1.78, 8.91, 17.97], [-3.57, 8.92, 18.96], [-1.78, 7.12, 19.47], [-3.52, 7.14, 20.54], [-3.68, 8.91, 21.43], [-1.8, 7.27, 22.03], [-1.45, 8.93, 23.61], [-3.35, 8.64, 24.1], [-5.37, 3.57, 6.63], [-5.37, 5.35, 7.57], [-0.02, 1.79, 8.51], [-5.37, 3.57, 9.24], [3.54, 7.13, 10.21], [-0.0, 1.78, 11.21], [-5.34, 3.56, 11.81], [-5.35, 5.35, 12.82], [0.0, 1.78, 13.86], [-5.35, 3.56, 14.36], [0.0, 0.0, 15.4], [0.0, 1.78, 16.44], [-5.35, 3.56, 16.94], [-5.35, 5.35, 17.97], [-0.0, 1.63, 18.94], [-5.33, 3.52, 19.59], [3.51, 7.13, 20.52], [0.14, 1.83, 21.48], [-5.17, 3.38, 22.27], [-5.26, 5.29, 22.96], [0.24, 1.69, 24.16], [1.76, 3.57, 6.63], [1.76, 5.35, 7.57], [-0.02, 5.36, 8.51], [1.76, 3.57, 9.24], [-0.02, 3.56, 10.21], [-0.0, 5.35, 11.21], [-5.34, 7.13, 11.81], [1.78, 5.35, 12.82], [0.0, 5.35, 13.86], [1.78, 3.56, 14.36], [0.0, 3.56, 15.4], [0.0, 5.35, 16.44], [1.78, 3.56, 16.94], [1.78, 5.35, 17.97], [-0.01, 5.31, 19.05], [-5.34, 7.09, 19.51], [0.07, 3.76, 20.64], [0.25, 5.52, 21.69], [-5.32, 7.11, 22.09], [2.03, 5.33, 23.05], [-0.96, 6.99, 24.29], [1.76, 7.14, 6.63], [-1.8, 1.79, 7.57], [-0.02, 8.92, 8.51], [1.76, 7.14, 9.24], [-0.02, 7.13, 10.21], [-0.0, 8.91, 11.21], [1.78, 7.13, 11.81], [-1.78, 1.78, 12.82], [-3.56, 1.78, 13.86], [1.78, 7.13, 14.36], [0.0, 7.13, 15.4], [-3.56, 1.78, 16.44], [1.78, 7.13, 16.94], [-1.78, 1.78, 17.97], [-3.57, 1.8, 19.04], [1.72, 7.11, 19.58], [-0.08, 7.2, 20.61], [-3.22, 1.79, 21.64], [2.13, 7.19, 22.34], [-1.45, 1.9, 23.03], [-2.98, 2.13, 24.25], [1.91, 7.23, 43.55], [0.02, 3.99, 43.55], [-6.53, 4.09, 43.75], [-3.27, 3.22, 43.75], [-0.91, 2.37, 42.19], [-5.15, 6.18, 42.19], [-2.88, 2.82, 41.81], [-6.46, 4.64, 41.81], [-4.88, 3.32, 41.39], [2.94, 6.6, 41.39], [-4.03, 5.37, 39.82], [-2.29, 9.04, 39.82], [0.69, 1.68, 39.84], [-2.51, 2.35, 39.84], [3.0, 6.58, 38.3], [-4.85, 3.37, 38.3], [-6.46, 4.62, 37.88], [-2.9, 2.84, 37.88], [-5.22, 6.22, 37.46], [-0.94, 2.3, 37.46], [1.8, 7.44, 35.91], [0.06, 3.76, 35.91], [-6.48, 3.99, 35.91], [-3.28, 3.33, 35.91], [-0.94, 2.3, 34.37], [-5.22, 6.22, 34.37], [-2.9, 2.84, 33.95], [-6.46, 4.62, 33.95], [-4.85, 3.37, 33.53], [3.0, 6.58, 33.53], [-4.02, 5.36, 31.98], [-2.29, 9.04, 31.98], [0.69, 1.68, 31.99], [-2.51, 2.35, 31.98], [3.01, 6.57, 30.43], [-4.83, 3.37, 30.46], [-6.45, 4.61, 30.05], [-2.89, 2.84, 30.01], [-5.24, 6.24, 29.68], [-0.95, 2.29, 29.65], [1.84, 7.42, 28.04], [0.12, 3.62, 28.08], [-6.34, 4.06, 28.1], [-3.34, 3.42, 28.0], [-1.03, 2.2, 26.68], [-5.32, 6.25, 26.57], [-2.84, 2.88, 26.12], [-6.48, 4.61, 26.11], [-4.94, 3.26, 25.36], [2.88, 6.66, 26.07], [-3.43, 5.45, 43.55], [-1.76, 9.33, 43.55], [-1.18, 5.87, 43.75], [2.08, 5.0, 43.75], [-2.69, 7.72, 42.19], [0.2, 7.97, 42.19], [-4.66, 8.16, 41.81], [-1.11, 6.42, 41.81], [0.47, 5.1, 41.39], [-2.41, 4.82, 41.39], [1.31, 7.15, 39.82], [-0.51, 3.69, 39.82], [-1.09, 7.02, 39.84], [-4.29, 7.7, 39.84], [-2.35, 4.8, 38.3], [0.5, 5.16, 38.3], [-1.11, 6.4, 37.88], [-4.68, 8.18, 37.88], [0.13, 8.0, 37.46], [-2.73, 7.64, 37.46], [-3.55, 5.66, 35.91], [-1.73, 9.11, 35.91], [-1.14, 5.78, 35.91], [2.07, 5.11, 35.91], [-2.73, 7.64, 34.37], [0.12, 8.0, 34.37], [-4.68, 8.18, 33.95], [-1.11, 6.4, 33.95], [0.5, 5.16, 33.53], [-2.35, 4.8, 33.53], [1.32, 7.14, 31.98], [-0.5, 3.7, 31.98], [-1.09, 7.02, 31.99], [-4.3, 7.69, 31.98], [-2.35, 4.8, 30.42], [0.51, 5.19, 30.48], [-1.1, 6.39, 30.02], [-4.69, 8.19, 30.02], [0.12, 8.01, 29.62], [-2.73, 7.62, 29.62], [-3.65, 5.71, 28.14], [-1.74, 9.11, 28.11], [-1.07, 5.64, 28.04], [2.02, 5.03, 28.04], [-2.76, 7.43, 26.73], [-0.02, 8.08, 26.76], [-4.48, 8.2, 26.06], [-1.07, 6.45, 26.21], [1.12, 4.96, 24.78], [-1.83, 4.68, 25.36]], "largest_force_eV_per_A": 0.024}, "notes_on_the_results": {"warnings": ["The joined cell has rearranged, moving an atom of O in HfO₂ by 1.9 Å, and another search could end elsewhere.", "The crystals have begun to react or mix, and the values include that. These atoms have lost at least half of their shortest bonds to their own crystal, and are bonded to the other: 1 O of CaSnO₃ (from Sn to Hf)."]}, "run_times": ["structure search with the learned potential PET-MAD and D3 (205 atoms): 593 s on 16 vCPUs (AMD EPYC).", "r²SCAN+rVV10 potentials and edges of a bulk crystal in our DFT code, 2 runs (6 to 20 atoms): 4 to 6 s each on 16 vCPUs (AMD EPYC).", "HSE06 band edges of a bulk crystal in our DFT code (6 atoms): 7 s on 16 vCPUs (AMD EPYC).", "HSE06 band edges of a bulk crystal in our DFT code (20 atoms): 8 s on 60 vCPUs (AMD EPYC).", "r²SCAN+rVV10 relaxation of a slab in our DFT code, 5 runs (100 to 205 atoms): 42 to 404 s each on 16 vCPUs (AMD EPYC).", "r²SCAN+rVV10 single point of a slab in our DFT code, 4 runs (100 to 205 atoms): 70 to 617 s each on 16 vCPUs (AMD EPYC, Intel Xeon).", "r²SCAN+rVV10 single point of a slab in our DFT code (205 atoms): 315 s on 60 vCPUs (Intel Xeon)."]}